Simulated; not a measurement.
{"formula": "BiO(NO3)", "space_group": "Pcca", "property": "band gap", "method": {"name": "HSE06, without phonons or spin–orbit coupling, but for the values that name the coupling", "program": "dft", "known_error": "In our tests on 56 compounds of Tl, Pb or Bi, HSE06 without spin–orbit coupling missed the measured gap by 0.5 eV on average, and was usually too wide."}, "notes": ["HSE06's band edges were sought on its k-mesh, at points where the ground state's bands lie at or near their edges, and where its own levels pointed to a narrower gap. So a place that symmetry doesn't fix is usually taken from those bands, and is only rough.", "The change that spin–orbit coupling makes to the gap is from HSE06 made self-consistent with it.", "In our tests on 16 gaps under 4 eV, HSE06 with the coupling was 0.2 eV narrower than measured on average, and it can be 1 eV narrower in an ionic crystal.", "Coordinates of k are in the reciprocal axes of the conventional cell."], "structure": {"cell": {"a": 5.63, "b": 9.223, "c": 5.646}, "sites": [["Bi", "4c", 0, 0.1321, 0.25], ["N", "4c", 0, 0.6366, 0.25], ["O", "4c", 0, 0.5067, 0.25], ["O", "4d", 0.25, 0, 0.0141], ["O", "8f", 0.1351, 0.2896, 0.8878]], "relaxed_in": "r²SCAN+rVV10", "starting_structure": "a guess, made by putting other elements into another crystal's structure, and relaxing or resizing it with learned potentials"}, "values": {"band_gap_eV": 4.09, "gap_type": "indirect", "valence_top_at": "near k = (0, 0, 0.33)", "conduction_bottom_at": "near k = (0.02, 0.5, 0.14)", "least_direct_gap_eV": 4.13, "least_direct_gap_at": "near k = (0.02, 0.5, 0.14)", "band_gap_with_spin_orbit_eV": 3.43, "gap_type_with_spin_orbit": "indirect, but nearly direct", "least_direct_gap_with_spin_orbit_eV": 3.45}, "ground_state": {"method": "r²SCAN+rVV10", "program": "dft", "energy_above_hull_meV_per_atom": 0, "band_gap_eV": 3.07, "band_gap_with_spin_orbit_eV": 2.47, "magnetic_order": "none"}, "run_times": {"this_property": ["HSE06 single point with band energies, 3 runs (24 atoms, 18 k-points): from 18 s (bands at 1 k-point) to 32 s (bands at 8 k-points) on 16 vCPUs (AMD EPYC), summing to 70 s.", "HSE06+SOC single point with band energies (24 atoms, 18 k-points, bands at 2 k-points): 1.7 min on 32 vCPUs (AMD EPYC).", "Together these used 73 vCPU-minutes."]}}